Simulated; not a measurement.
{"capacitor": "A film of wurtzite Al₀.₆₇Sc₀.₃₃N (0001), 8 cation planes thick, at the polar bulk's lattice, between Si-ended CoSi₂(111) electrodes, polarised upwards, with one N moved from the film's outermost layer into the electrode at the bottom face", "model": "It's a periodic stack at 0 K, which starts as one domain with abrupt, coherent interfaces, though the search may move their outermost anions. One slab of the electrode joins the film's top to the next image's bottom, which shorts the capacitor. The cell's area is 82.9 Å², each plane has 9 of the film's cations, and the electrodes are strained onto it. The alloy is one ordered arrangement, with the same composition in every layer, and its rarer cations in zigzag chains of neighbours across the film, so its gap can differ from a random alloy's. Unless a change is named, the film starts stoichiometric, in whole bilayers. Polarisation is counted from the flat, layered form's, so it points to the metal-polar face.", "method": "Plane-wave PAW DFT in VASP 6.6.1 at 520 eV, with 2 irreducible k-points, Gaussian smearing of 0.15 eV and no spin. For each face the learned potential PET-MAD proposed structures, from a basin-hopping search of the registry and the outermost atoms' places, at one orientation of the electrode. Where it found several low ones, they were ranked by three DFT steps each, in a film of 6 cation planes whose middle was held as in the bulk. The whole stack's atoms and its third cell vector were then relaxed in r²SCAN+rVV10, with PET-MAD proposing the steps. Every other method is a single point on that structure. In that relaxed stack PET-MAD tried 9 anions to take and 24 places for the atom. After three DFT steps its best starts had 0.00 eV and 0.42 eV over the one that was relaxed in r²SCAN+rVV10, as a neutral cell. The defect repeats every 83 Å² (1.2×10¹⁴ cm⁻²), with its nearest image 9.8 Å away. A defect can trade electrons with the electrodes, and a charged one is then a sheet of charge, which can cost more than a dilute one would. No atom enters or leaves the cell. Where atoms took each other's sites, the defect is given where it ended. The emptied site is carried with the cation planes beside it. The bands' shifts are those of the electrostatic potential at the cations. A barrier is the distance from the Fermi level to the film's band edge, extrapolated to its outermost cations along the straight line of the electrostatic potential at its middle's atoms, whose slope is the field. In a polar (001) fluorite that line is fitted with a tail from each face, which falls to 31% a plane, so its field is the one that the middle would have without the faces' distortions. r²SCAN+rVV10's edges are those of a crystal that repeats the film's middle, on a Γ-centred mesh and without spin–orbit coupling. A layer's offset is null where it lacks a fifth or more of the bulk's anions.", "known_errors": "These energies have no measured values to be checked against. Faces of nearly the same energy can have very different barriers, and the search can miss a lower one. Between HfO₂, Hf₀.₅Zr₀.₅O₂ and ZrO₂ on one electrode, beyond the usual shift between those films, 30% of the barriers differed by over 0.25 eV (14% of their mean), and the worst by 2.5 eV, which can reverse the change on switching. So such a difference may come from the face that was found, and not from the film or electrode.", "numerical_checks": "The relaxation took 5 DFT points, and left a largest force of 0.015 eV/Å. A single point with spin ended with no moment over 0.05 µB.", "the_film's_bulk": {"lattice": "stress-free", "atoms_in_its_cell": 12, "that_cell's_r²SCAN+rVV10_edges_A": [5.636, 5.657, 4.96], "angles_deg": [90.0, 90.0, 119.9], "gaps_eV": {"r²SCAN+rVV10": 3.28, "PBEsol": 2.8, "LDA": 2.75, "RPBE": 2.94, "TASK": 3.93, "HSE06": 4.2}, "the_polar_phase's_r²SCAN+rVV10_polarisation_across_the_film_uC_per_cm2": 106.3, "its_PBEsol_optical_permittivity": 5.7}, "the_electrodes": {"crystal": "fluorite-type CoSi₂", "face": "Si-ended CoSi₂(111)", "r²SCAN+rVV10_bulk_a_b_c_A": [5.307, 5.307, 5.307], "principal_strains_to_fit_the_film_percent": [-1.2, -1.7], "atomic_planes": 9, "atoms_in_its_first_plane": {"Si": 7}}, "energy_to_make_it_eV": {"r²SCAN+rVV10": 3.09, "PBEsol": 2.64, "LDA": 2.73, "RPBE": 2.55, "the_methods_agree_in_sign": "yes", "PBEsol_on_a_finer_k-mesh": 2.65}, "without_the_defect": {"outcome": "It stays polar, with 101% of the bulk's polarisation across its middle.", "r²SCAN+rVV10_barriers_at_the_bottom_and_top_eV": {"for_electrons": [0.98, 1.15], "for_holes": [2.34, 2.17]}, "r²SCAN+rVV10_upward_field_MV_per_cm": 1.0}, "r²SCAN+rVV10_surroundings": {"the_emptied_site": {"height_above_the_bottom_cation_plane_A": -0.45, "its_nearest_atoms_before_A": "Al 1.83; Al 1.87; Sc 2.02; Co 2.11; N 2.82; Si 2.82; Si 2.85; N 2.94", "and_after_A": "Co 1.33; Al 1.70; Al 1.85; Sc 2.08; Si 2.72; Si 2.80; N 2.96; N 2.97"}, "the_moved_or_added_atom": {"height_above_the_bottom_cation_plane_A": -3.57, "its_nearest_atoms_A": "Si 1.78; Si 1.85; Si 1.85; Co 2.06; Si 2.63; Si 2.64; Si 2.92", "Bader_charge_e": -2.19, "depth_past_the_electrode's_first_plane_of_metal_A": 1.33}, "electrons_that_the_electrode's_own_atoms_gain_at_the_bottom_and_top_by_Bader": [-0.94, 0.13], "cation_planes_from_the_bottom": {"height_A": [0.0, 2.51, 5.0, 7.49, 9.97, 12.46, 14.93, 17.45], "cations'_offset_above_their_layer's_anions_A": [0.47, 0.52, 0.52, 0.51, 0.51, 0.51, 0.5, 0.55], "that_offset_in_the_bulk_A": [0.5, 0.5, 0.5, 0.5, 0.5, 0.5, 0.5, 0.5], "states_at_the_Fermi_level_per_eV_and_cation": [0.022, 0.0015, 0.00018, 4.1e-05, 0.0001, 0.00088, 0.005, 0.05], "cations'_mean_Bader_charge_e": [2.15, 2.23, 2.23, 2.23, 2.23, 2.23, 2.23, 2.15], "that_offset_without_the_defect_A": [0.49, 0.52, 0.51, 0.51, 0.51, 0.51, 0.5, 0.55], "the_defect's_shift_of_the_bands_against_the_Fermi_level_eV": [-0.12, -0.08, -0.07, -0.06, -0.04, -0.03, -0.02, 0.0]}}, "r²SCAN+rVV10_structure": {"formula": "Al48N72Sc24Si42Co21", "cell_A": [[0.0, 9.81, 0.0], [-8.455, 4.905, 0.0], [-3.36, -0.959, 29.573]], "only_these_atoms_are_printed": "those within 4.5 Å of the defect", "the_emptied_site_x_y_z_A": [-3.9, 3.22, -0.45], "atoms_x_y_z_A": "Si -3.23 5.83 -6.88; Si -2.09 2.37 -6.87; Si -5.73 12.86 -6.80; Co -5.30 5.17 -6.18; Co -1.67 4.42 -5.86; Co -4.10 11.48 -5.78; Si -4.79 7.20 -5.52; Si -3.77 3.81 -5.32; Si -7.31 4.50 -5.31; Si -1.33 6.57 -5.18; Si -6.20 10.83 -5.13; Si -2.99 8.24 -3.90; Si -5.42 5.41 -3.85; Si -7.94 12.34 -3.73; N -3.91 4.37 -3.57; Si -2.18 4.79 -3.53; Co -0.54 3.30 -3.49; Si -4.52 11.63 -3.46; Co -5.14 7.61 -3.38; Co -2.63 10.48 -3.37; Co -7.44 4.73 -3.01; Co -1.58 6.79 -2.78; Co -6.51 10.84 -2.66; Si -7.15 6.95 -2.35; Si -4.45 9.56 -2.29; Si -0.13 5.09 -2.21; Si -3.71 6.61 -2.17; Si -6.16 13.01 -2.11; Si -1.86 2.40 -2.05; Co -3.86 3.36 -1.77; N -6.69 11.82 -0.74; N -1.25 1.82 -0.48; N -3.98 9.71 -0.45; N -3.87 6.67 -0.44; N -0.45 4.95 -0.39; Sc -2.72 4.91 -0.17; Sc -6.14 9.75 -0.17; Al -3.09 11.43 0.00; Al -0.09 3.14 0.12; Al -5.47 3.28 0.19; Al -5.65 6.52 0.19; N -6.39 4.87 0.25; N -2.87 1.71 1.89; N -5.51 12.84 2.02; N -2.95 4.90 2.05; Sc -6.54 4.90 2.37; Sc -3.92 9.80 2.45; Al -1.07 1.66 2.52; Al -6.67 11.51 2.54; Al -3.76 3.22 2.57"}, "notes_on_the_results": {"doubts": ["In this stack, the bottom electrode's plane 3, counted from the film, slid over the next by 0.4 Å, out of its crystal's stacking.", "In this stack, the bottom electrode's plane 2, counted from the film, rearranged, with atoms 0.6 Å (rms) from its crystal's sites.", "In the capacitor that it's compared with, the bottom electrode's plane 3, counted from the film, slid over the next by 0.3 Å, out of its crystal's stacking."]}, "run_times": ["r²SCAN+rVV10 relaxation of the film's bulk crystal in VASP (12 atoms): 1,844 s on 32 vCPUs (AMD EPYC).", "r²SCAN+rVV10, PBEsol, LDA, RPBE, TASK band edges of the film's bulk crystal in VASP (12 atoms): 82 s on 32 vCPUs (Intel Xeon).", "HSE06 band edges of the film's bulk crystal in VASP (12 atoms): 927 s on 32 vCPUs (AMD EPYC).", "r²SCAN+rVV10 Berry phases and PBEsol optical permittivity of the film's bulk crystal in VASP (12 atoms): 672 s on 32 vCPUs (AMD EPYC).", "r²SCAN+rVV10 relaxation of an electrode's bulk crystal in VASP (12 atoms): 708 s on 16 vCPUs (AMD EPYC).", "search for an interface's structure with the learned potential PET-MAD, 2 runs (135 atoms): 779 to 955 s each on 32 vCPUs (AMD EPYC).", "first relaxation of a capacitor with the learned potential PET-MAD, 8 runs (171 to 207 atoms): 20 to 37 s each on 8 vCPUs (AMD EPYC, Intel Xeon).", "r²SCAN+rVV10 relaxation of a capacitor in VASP, with steps from PET-MAD, 11 runs (171 to 207 atoms): 1,665 to 5,567 s each on 32 vCPUs (AMD EPYC, Intel Xeon).", "search for a defect's site with the learned potential PET-MAD, 2 runs (207 atoms): 381 to 408 s each on 32 vCPUs (AMD EPYC, Intel Xeon).", "r²SCAN+rVV10 single point of a capacitor in VASP, with Bader charges by critic2, 2 runs (207 atoms): 1,319 to 1,581 s each on 32 vCPUs (AMD EPYC, Intel Xeon).", "PBEsol, LDA, RPBE single points of a capacitor in VASP, 2 runs (207 atoms): 1,441 to 1,942 s each on 32 vCPUs (AMD EPYC).", "PBEsol single point of a capacitor in VASP, 2 runs (207 atoms): 937 to 1,551 s each on 32 vCPUs (AMD EPYC, Intel Xeon).", "r²SCAN+rVV10 single point of a capacitor with spin in VASP, 2 runs (207 atoms): 2,316 to 3,421 s each on 32 vCPUs (AMD EPYC, Intel Xeon).", "single points of a capacitor in VASP, with no result: 2,444 s on 32 vCPUs (AMD EPYC).", "r²SCAN+rVV10 band edges and Berry phase of a crystal that repeats the film's middle in VASP (12 atoms): 71 s on 32 vCPUs (Intel Xeon)."]}